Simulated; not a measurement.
{"subject": "Segregation of W to the Σ5 (001) twist boundary of Ir (fcc)", "series": ["Guests at the Σ5 (001) twist boundary of Ir (fcc), in which the guest changes", "W at the grain boundaries of Ir (fcc), in which the boundary changes", "W at the Σ5 (001) twist boundary of fcc metals, in which the host changes"], "method": "Plane-wave PAW r²SCAN, at a cutoff of 570 eV, with no spin–orbit coupling, zero-point energy or entropy. The periodic cell has 140 sites and one guest for every 0.74 nm² of the boundary, 8.6 Å from its images. Its size is fixed, and its second boundary, whose atoms are held, is 13.7 Å away. The learned potential PET-MAD proposed forms at the boundary from 35 starts. r²SCAN relaxed 10 of those forms, mostly the likeliest to be lowest. The perfect crystal, in a cell of 108 sites, was searched likewise. The starts had the guest both on sites and in holes, and an atom that it replaces goes to the perfect crystal. The boundary has more symmetry than the whole cell, so some of the forms that were relaxed may be near copies. Only the lowest of any that match is listed. A guest beside a vacancy wasn't tried, and a large one may lie lower there. Relaxations ran to 0.015 eV/Å, looser than the program's default, on 5 k-points with a Gaussian smearing of 0.25 eV. Each energy is a single point on 28 k-points, at a smearing of 0.15 eV, with a search for lower electronic states, extrapolated to no smearing. In those the program solves a few k-points and interpolates to the rest, which isn't its default, and the search's trials take a coarser mesh. The other cells' meshes are about as dense. The other methods are such single points on r²SCAN's lowest structures, scaled to their own volume of Ir: PBEsol (330 eV, lengths × 0.9959) and RPBE (330 eV, lengths × 1.011). Neighbours are an element's atoms up to 1.25 times as far as its nearest. A segregation energy is a form's energy less that of the guest's lowest form in the perfect crystal, so a negative one means that the boundary binds it. Whether the guest would dissolve or precipitate isn't tested.", "known_errors": "In our tests on 14 cases in metals, twice the area moved the lowest segregation energy by 0.04 eV on average (6% of the mean size, and at most 0.20 eV), and the change in the work of separation by 0.05 eV on average (5% of the mean size, and at most 0.39 eV). Harder searches on other potentials found a form over 0.05 eV lower, in the bulk or at the boundary, in none of 40 random cases, and on the faces in 1 of 40.", "lab_check": "This sort missed its lab check, of segregation energies in metals. Differences between guests' enthalpies in one metal were off by 0.43 eV, or 139% of their measured size. The median of three of our higher-energy boundaries stood for a polycrystal. Ours is the lowest site's energy at 0 K, while a measurement is made hot, and averages over many sites.", "clean_boundary": {"method": "r²SCAN", "crystal": "fcc", "sigma": 5, "disorientation_deg": 36.87, "energy_J_m2": 1.34, "excess_volume_A": 0.26, "work_of_separation_J_m2": 4.97, "roomiest_hole_radius_A": 2.02, "roomiest_hole_radius_in_the_bulk_A": 1.92, "repeat_in_coincidence_cells": 1, "found_by": "A search of 1,067 trials on interatomic potentials, ranked by the learned PET-MAD, varied the grains' slide, the boundary's number of atoms and its repeat, at the crystal's composition. r²SCAN relaxed the lowest candidates, and this is the lowest of those that ended soundly, or the simplest that ties with it."}, "in_the_perfect_crystal": [{"form": "in place of Ir", "r²SCAN": {"site_without_the_guest": {"neighbours": "12 Ir at a mean 2.72 Å", "Voronoi_volume_A3": 14.2}, "guest_to_neighbours_A": {"Ir": [2.7, 2.7, 2.7, 2.7, 2.7, 2.7, 2.7, 2.7, 2.7, 2.7, 2.7, 2.7]}, "guest_Voronoi_volume_A3": 14.0, "largest_move_of_the_host_A": 0.03, "guest_Bader_charge_e": 1.37}}], "at_the_boundary": [{"form": "in place of Ir, 3.0 Å from the plane", "r²SCAN": {"site_without_the_guest": {"neighbours": "12 Ir at a mean 2.72 Å", "Voronoi_volume_A3": 14.2}, "guest_to_neighbours_A": {"Ir": [2.63, 2.63, 2.64, 2.67, 2.7, 2.7, 2.74, 2.75, 2.75, 2.76, 2.78, 2.79]}, "guest_Voronoi_volume_A3": 14.1, "largest_move_of_the_host_A": 0.04, "guest_Bader_charge_e": 1.38, "segregation_energy_eV": -0.21}}, {"form": "in place of Ir, 3.0 Å from the plane (the tightest site)", "r²SCAN": {"site_without_the_guest": {"neighbours": "12 Ir at a mean 2.70 Å", "Voronoi_volume_A3": 13.9}, "guest_to_neighbours_A": {"Ir": [2.66, 2.66, 2.66, 2.66, 2.7, 2.71, 2.71, 2.71, 2.72, 2.72, 2.72, 2.72]}, "guest_Voronoi_volume_A3": 13.8, "largest_move_of_the_host_A": 0.03, "guest_Bader_charge_e": 1.36, "segregation_energy_eV": 0.11}}, {"form": "in place of Ir, 0.9 Å from the plane (the roomiest site)", "r²SCAN": {"site_without_the_guest": {"neighbours": "12 Ir at a mean 2.80 Å", "Voronoi_volume_A3": 15.9}, "guest_to_neighbours_A": {"Ir": [2.73, 2.73, 2.73, 2.73, 2.77, 2.77, 2.78, 2.78, 2.85, 2.85, 2.85, 2.86]}, "guest_Voronoi_volume_A3": 15.7, "largest_move_of_the_host_A": 0.03, "guest_Bader_charge_e": 1.32, "segregation_energy_eV": 0.3}}], "lowest_form": {"segregation_energy_eV": {"r²SCAN": -0.21, "PBEsol": -0.21, "RPBE": -0.19}, "agreement": "The methods agree on the sign. In r²SCAN, PBEsol and RPBE the boundary binds the guest. They span 0.02 eV, or 10% of the largest."}, "cohesion": {"method": "The cell is parted at the weakest cut that was found for the clean boundary (others may be as weak) by 13 Å of vacuum, with a dipole correction, and relaxed. The change in the work of separation is the guest's energy on the faces less that in its lowest form at the boundary (Rice and Wang's measure), so a positive one strengthens it and a negative one embrittles it. This is ideal brittle parting, with no plasticity, and it matters only as far as the guest gathers there. r²SCAN relaxed 1 of the potential's forms on the faces.", "lab_check": "This sort passed its lab check, of the sign of a guest's effect on cohesion in metals. Most of those measurements are loose, and the size of the change is unchecked.", "with_the_guest_in_its_lowest_form_on_or_just_under_either_face": {"form": "in place of Ir, 1.7 Å beneath the outermost plane of a face", "r²SCAN": {"site_without_the_guest": {"neighbours": "12 Ir at a mean 2.70 Å", "Voronoi_volume_A3": 13.9}, "guest_to_neighbours_A": {"Ir": [2.59, 2.59, 2.59, 2.59, 2.71, 2.71, 2.71, 2.71, 2.78, 2.78, 2.78, 2.78]}, "guest_Voronoi_volume_A3": 13.8, "largest_move_of_the_host_A": 0.03, "guest_Bader_charge_e": 1.44, "change_in_work_function_eV": -0.09, "segregation_energy_eV": -0.36}, "change_in_work_of_separation_eV_per_guest": {"r²SCAN": -0.16, "PBEsol": -0.12, "RPBE": -0.14}, "at_this_coverage": {"r²SCAN": {"J_m2": -0.03, "percent_of_the_clean_work": -0.7}}, "agreement": "The methods agree on the sign. In r²SCAN, PBEsol and RPBE it lowers the work of separation of the boundary. They span 0.04 eV, or 25% of the largest."}, "with_the_guest_left_where_that_cut_finds_it": "the same form"}, "structure": {"about": "The lowest form at the boundary, relaxed in r²SCAN, in Å, from the guest outwards. The boundary is normal to z.", "cell": [[6.079, 6.079, 0.0], [-6.079, 6.079, 0.0], [-1.223, -2.433, 27.438]], "atoms": "W 0.00 0.00 0.00; Ir -0.57 1.84 -1.78; Ir 1.86 0.62 -1.76; Ir 0.64 -1.86 -1.75; Ir -2.39 1.18 0.06; Ir 1.23 2.40 0.11; Ir -1.19 -2.42 0.07; Ir 2.44 -1.23 0.07; Ir -0.60 1.79 2.00; Ir -1.79 -0.62 1.99; Ir 1.83 0.57 2.00; Ir 0.62 -1.83 2.00; Ir -1.81 -0.62 -2.03; Ir -3.60 -1.22 0.07; Ir -1.18 3.63 0.06; Ir 3.66 1.17 0.07; Ir 1.21 -3.65 0.11; Ir 0.02 -0.02 3.92; Ir 0.01 -1.25 -4.10; Ir -1.20 1.15 -4.10; Ir 0.65 4.23 -1.75; Ir 3.04 3.02 -1.76; Ir -3.05 3.01 -1.76; Ir -0.58 -4.26 -1.76; Ir -4.26 0.62 -1.77; Ir 1.25 2.39 -3.80; Ir -4.24 0.58 2.00; Ir 0.63 4.25 2.01; Ir -3.01 -3.06 2.01; Ir -2.41 1.19 3.93; Ir -0.61 -4.27 2.01; Ir 4.27 -0.63 2.00; Ir 1.23 2.40 3.93; Ir -1.19 -2.44 3.93; Ir 3.07 -3.07 2.01; Ir 4.27 -0.64 -2.06; Ir 2.44 -1.25 3.93; Ir 2.47 -0.07 -4.11; Ir -2.39 -2.46 -4.10; Ir -3.61 -0.05 -4.10; Ir 1.25 -3.71 -3.82; Ir -1.20 3.64 3.94; Ir -3.65 -1.26 3.94; Ir 3.68 1.20 3.94; Ir 1.24 -3.69 3.95; Ir -2.39 3.62 -4.10; Ir 0.63 0.58 -5.93; Ir -6.07 -0.02 0.07; Ir -1.82 -0.63 5.84; Ir -0.59 1.81 5.85; Ir 1.85 0.58 5.85; Ir 0.62 -1.86 5.85; Ir -1.80 -0.66 -5.97; Ir 0.01 4.84 -4.10; Ir 4.87 1.15 -4.10; Ir 1.84 -1.88 -5.93; Ir -0.57 3.00 -5.93; Ir -0.57 -3.08 -5.93; Ir -3.03 1.78 -5.93; Ir 3.05 1.78 -5.93; Ir -4.23 0.58 5.85; Ir 0.63 4.22 5.85; Ir 0.02 -6.10 3.92; Ir 4.26 -0.63 5.85; Ir -3.02 -3.07 5.86; Ir -0.59 -4.27 5.85; Ir 3.06 -3.07 5.86; Ir 4.28 -0.65 -5.97; Ir 1.85 4.20 -5.93; Ir 0.02 -0.03 7.75; Ir 0.03 -1.25 -7.87; Ir -1.19 1.19 -7.87; Ir -5.45 0.58 -5.93; Ir 2.45 -0.04 -7.87; Ir -2.41 1.20 7.79; Ir 1.25 2.40 7.79; Ir -1.21 -2.46 7.79; Ir 2.45 -1.25 7.79; Ir 1.24 2.39 -7.87; Ir -2.41 -2.49 -7.87; Ir -3.63 -0.04 -7.87; Ir -1.21 3.62 7.79; Ir -3.63 -1.25 7.79; Ir 3.67 1.20 7.79; Ir 1.24 -3.67 7.79; Ir 1.24 -3.69 -7.87; Ir -2.41 3.60 -7.87; Ir 0.04 4.83 -7.87; Ir 4.89 1.19 -7.87; Ir -0.58 1.78 9.62; Ir -1.79 -0.63 9.62; Ir 1.83 0.57 9.62; Ir 0.62 -1.84 9.62; Ir 0.62 0.57 -9.79; Ir 0.02 -6.11 7.75; Ir -1.80 -0.65 -9.79; Ir 1.86 -1.86 -9.79; Ir -0.58 3.02 -9.79; Ir -0.58 -3.06 -9.79; Ir -3.02 1.77 -9.79; Ir 3.06 1.77 -9.79; Ir -4.25 0.56 9.62; Ir -0.58 -4.30 9.62; Ir 4.29 -0.63 9.62; Ir 4.28 -0.65 -9.79; Ir -3.02 -3.07 9.92; Ir 1.86 4.22 -9.79; Ir 3.06 -3.07 9.92; Ir -5.46 -1.84 9.62; Ir 0.01 -0.03 11.65; Ir 0.04 -1.25 -11.71; Ir -1.20 1.19 -11.71; Ir 0.62 6.65 -9.79; Ir 2.44 -0.04 -11.71; Ir 1.24 2.40 -11.71; Ir -1.21 2.41 11.96; Ir -3.64 -0.04 -11.71; Ir 2.46 1.20 11.96; Ir -2.43 -1.26 11.96; Ir 1.25 -2.48 11.96; Ir 1.24 -3.68 -11.71; Ir -2.41 3.60 -11.71; Ir -3.62 1.20 11.96; Ir -1.21 -3.67 11.96; Ir 3.65 -1.26 11.96; Ir 0.04 4.83 -11.71; Ir 4.89 1.19 -11.71; Ir 3.67 3.60 -11.71; Ir -4.83 -2.48 11.96; Ir 0.01 -6.11 11.65; Ir 0.63 0.59 -13.65; Ir -1.80 -0.64 -13.61; Ir 1.84 -1.87 -13.65; Ir -0.57 3.01 -13.65; Ir -0.57 -3.07 -13.65; Ir -3.03 1.79 -13.65; Ir 3.05 1.79 -13.65; Ir 4.28 -0.64 -13.61; Ir 1.84 4.21 -13.65; Ir 0.63 6.67 -13.65"}, "run_times": ["relaxations with the learned potential PET-MAD, which propose the guest's sites, 3 runs (108 to 140 atoms): 158 to 211 s each on 16 vCPUs (AMD EPYC).", "r²SCAN relaxation, 4 runs (108 to 109 atoms): 135 to 548 s each on 8 vCPUs (AMD EPYC).", "r²SCAN single point, with a search for lower electronic states, in the DFT code, 9 runs (108 to 140 atoms): 302 to 4,106 s each on 16 vCPUs (AMD EPYC, Intel Xeon).", "r²SCAN single point, with a search for lower electronic states, in the DFT code, 2 runs (108 to 140 atoms): 51 to 98 s each on one H100.", "PBEsol stresses of the perfect crystal, for its lattice, in the DFT code (1 atoms): 5 s on 16 vCPUs (AMD EPYC).", "PBEsol single point, with a search for lower electronic states, in the DFT code, 2 runs (108 atoms): 139 to 269 s each on 8 vCPUs (AMD EPYC).", "RPBE stresses of the perfect crystal, for its lattice, in the DFT code (1 atoms): 5 s on 16 vCPUs (AMD EPYC).", "RPBE single point, with a search for lower electronic states, in the DFT code, 2 runs (108 atoms): 145 to 273 s each on 8 vCPUs (AMD EPYC).", "r²SCAN relaxation, 2 runs (140 atoms): 12 to 15 s each on one H200.", "r²SCAN relaxation, 11 runs (140 atoms): 240 to 958 s each on 16 vCPUs (AMD EPYC, Intel Xeon).", "r²SCAN single point, with a search for lower electronic states, in the DFT code, 2 runs (140 atoms): 56 to 82 s each on one H200.", "PBEsol single point, with a search for lower electronic states, in the DFT code, 2 runs (140 atoms): 24 to 37 s each on one H100.", "PBEsol single point, with a search for lower electronic states, in the DFT code, 2 runs (140 atoms): 26 to 29 s each on one H200.", "RPBE single point, with a search for lower electronic states, in the DFT code, 2 runs (140 atoms): 29 to 35 s each on one H100.", "RPBE single point, with a search for lower electronic states, in the DFT code, 2 runs (140 atoms): 28 to 33 s each on one H200.", "r²SCAN relaxation, 2 runs (140 atoms): 20 to 23 s each on one H100."]}